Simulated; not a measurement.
{"series": "Substitutional Si at the 1/2⟨111⟩ screw dislocation in bcc elements", "what_changes": "the host", "about": "These values are gathered from the members' own records, and the series may have further members that aren't given here. A pair of members is compared in the methods that have both. The methods disagree on it if two put it in opposite orders, each by more than any stated margin, and it's otherwise too close to tell if one is within that margin. Signs are counted likewise. A percentage is null where the mean size is within the margin. Agreement between methods doesn't show that they're right.", "quantities": [{"quantity": "the binding energy at the best place found, in eV (positive for attraction)", "methods_and_checks": ["Plane-wave PAW DFT, on periodic arrays of dislocations 1 to 4 nm apart. PBEsol relaxed the structures, or RPBE those of Fe, Co and Ni, and the other methods are single points. This kind of calculation narrowly missed its check against measurements. r²SCAN gave 9 of 13 bindings within a factor of 1.5 (median error 18%), while H in Al, N in Fe, O in Ta and Ag in Al were 36 to 70% too weak. Differences between like cases had 13 of 16 signs right, but a median error of 53%, where 50% was allowed. That covers only the hosts Al, Fe, Ni, Cu, Ag, Ta and W."], "members": [{"member": "Fe", "note": "Its record lists doubts.", "RPBE": 0.1, "r²SCAN": -0.03}, {"member": "Nb", "PBEsol": 0.2, "r²SCAN": 0.25, "RPBE": 0.26}, {"member": "Mo", "PBEsol": 0.54, "r²SCAN": 0.56, "RPBE": 0.56}, {"member": "Ta", "PBEsol": 0.5, "r²SCAN": 0.52, "RPBE": 0.51}, {"member": "W", "PBEsol": 0.79, "r²SCAN": 0.84, "RPBE": 0.81}], "agreement": {"margin": 0.03, "r²SCAN against RPBE": {"on_each_member's_sign": {"agree": 4, "disagree": 0, "too_close_to_tell": 1}, "on_each_pair's_order": {"agree": 10, "disagree": 0}, "mean_difference": -0.02, "mean_absolute_difference_as_percent_of_the_mean_size": 8.0, "mean_absolute_difference_in_changes_between_members_as_percent_of_their_mean_size": 19.8}, "PBEsol against RPBE": {"on_each_member's_sign": {"agree": 4, "disagree": 0}, "on_each_pair's_order": {"agree": 6, "disagree": 0}, "mean_difference": -0.0275, "mean_absolute_difference_as_percent_of_the_mean_size": 5.1, "mean_absolute_difference_in_changes_between_members_as_percent_of_their_mean_size": 8.8}}}]}